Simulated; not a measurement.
{"material": "Fd-3m CoCr₂O₄(111) on R-3m RbTmO₂(0001)", "family": "junctions of semiconductors and insulators", "design": {"substrate": "RbTmO2", "film": "CoCr2O4", "fit": 1}, "method": "Our DFT code. r²SCAN+rVV10 with PAW at 480 eV and a dipole correction, on two stoichiometric slabs that meet at one interface, in vacuum. A metal's slab is about 12 Å thick, and another's about 18 to 22 Å, or less in the densest crystals. The learned potential PET-MAD, with D3, thins the strained film, relaxes each slab's far face, and searches the placings of a few stored endings. It moves a magnetic metal, and some other magnets, only as a whole, and those thin as a usual metal does. For up to three pairs of endings, DFT then relaxes up to 6 Å on each side of the interface, with the rest of the film rigid, and the same atoms of each slab alone. The values are those of the pair with the highest work of separation less the cost of its two cuts, which is the potential's less what the bare slabs gain in DFT. Band edges are the unstrained bulk crystals' in HSE06, plus spin–orbit shifts from r²SCAN in VASP where an element is as heavy as Cu (in a magnet, only with Se, Br, Te or I). They are lined up by the atoms' potentials in each slab's middle, and followed to the interface along any field there. Where a metal's carriers enter r²SCAN's own bands, they are read just behind the relaxed atoms. The crystals were relaxed once beforehand in VASP's r²SCAN+rVV10, and PET-MAD ranked their faces.", "check_against_measurements": {"summary": "The valence offsets were compared with published measurements on 103 pairs, whatever face was measured, and the conduction offsets on 40, many of them derived from measured gaps. They were 0.91 and 0.93 eV off (root mean square). Half of the valence offsets were within 0.38 eV, but 19 missed by over 1 eV, and the worst by 3.9 eV. Sorted afterwards, those with a face that is said to be made neutral by a partly filled plane, or with a warning of a field, did no better than predicting no change, and those with a gap of over 6 eV were about 1.2 eV off. The work and the dipole are unchecked. About a fifth of the library was added after this comparison: most of its magnets, ordered alloys and semimetals, every crystal of over 24 atoms, and those with Pr, Nd or a noble gas.", "properties": {"valence offset": {"bar": "missed, with a mean error in a change of 0.92 eV, against a bar of 0.35 and 1.76 for predicting no change", "least_change_taken_as_resolved": "0.95 eV"}, "conduction offset": {"bar": "missed, with a mean error in a change of 0.70 eV, against a bar of 0.35 and 1.42 for predicting no change", "least_change_taken_as_resolved": "0.95 eV"}}}, "known_limit": "Where our DFT code holds a lanthanide's 4f shell in the core, it uses pslibrary's PAW files with an added f projector. That projector was set by agreement with VASP, so a repeat in VASP isn't wholly independent. Our DFT code often warns that a k-mesh, which is shifted off Γ, lacks the crystal's symmetry. For 107 bulk crystals with that warning, the HSE06 gaps were within 0.1 eV of VASP's. Its effect on the slabs is untested.", "no_result": "The electrons did not reach self-consistency.", "run_times": ["structure search with the learned potential PET-MAD and D3 (184 atoms): 780 s on 16 vCPUs (AMD EPYC).", "r²SCAN+rVV10 potentials and edges of a bulk crystal in our DFT code, 2 runs (4 to 14 atoms): 5 to 11 s each on 16 vCPUs (AMD EPYC).", "HSE06 band edges of a bulk crystal in our DFT code (4 atoms): 40 s on 16 vCPUs (AMD EPYC).", "HSE06 band edges of a bulk crystal in our DFT code (14 atoms): 33 s on 16 vCPUs (AMD EPYC).", "r²SCAN+rVV10 relaxation of a slab in our DFT code, 2 runs (184 atoms): 1,813 to 3,739 s each on 60 vCPUs (Intel Xeon).", "r²SCAN+rVV10 relaxation of a slab in our DFT code, 3 runs (72 to 112 atoms): 56 to 2,193 s each on 16 vCPUs (AMD EPYC, Intel Xeon).", "r²SCAN+rVV10 single point of a slab in our DFT code, 3 runs (72 to 112 atoms): 18 to 439 s each on 16 vCPUs (AMD EPYC, Intel Xeon).", "r²SCAN+rVV10 relaxation of a slab in our DFT code, 2 runs (184 atoms): 6,243 to 6,734 s each on 60 vCPUs (AMD EPYC, Intel Xeon)."]}